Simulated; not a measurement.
{"formula": "ScPt4Zn3", "space_group": "I4/mmm", "property": "plasma frequency and Fermi velocity", "method": {"name": "r²SCAN", "program": "The DFT code and BoltzTraP2 26.3.1", "known_error": "In our tests on 28 metals, its plasma frequencies missed the measured ones by 13% in the median and were mostly too high, most of all in the magnets Fe and FeSn, at 1.7 and 2.6 times the measured."}, "notes": ["BoltzTraP2 interpolated the bands from 161 irreducible k-points. The sums over the Fermi surface are at 300 K, without spin–orbit coupling. The plasma frequency is Drude's, unscreened. All electrons are taken to have one mean free path λ, which isn't calculated. Correlations that make electrons heavier are left out."], "values": {"plasma_frequency_eV": 4.48, "rms_fermi_velocity_1e5_m_per_s": 6.66, "resistivity_times_mean_free_path_1e-16_ohm_m2": 18.5, "lowest_plasma_frequency_eV": 4.43, "highest_plasma_frequency_eV": 4.57, "resistivity_times_mean_free_path_along_best_axis_1e-16_ohm_m2": 16.1, "resistivity_times_mean_free_path_along_worst_axis_1e-16_ohm_m2": 20.0}, "structure": {"cell": {"a": 4.064, "c": 14.406}, "sites": [["Sc", "2a", 0, 0, 0], ["Pt", "8g", 0, 0.5, 0.1297], ["Zn", "2b", 0, 0, 0.5], ["Zn", "4e", 0, 0, 0.2521]], "relaxed_in": "r²SCAN", "starting_structure": "a guess, made by putting other elements into another crystal's structure, and relaxing or resizing it with learned potentials"}, "ground_state": {"method": "r²SCAN", "program": "dft", "energy_above_hull_meV_per_atom": 0, "magnetic_order": "none"}, "notes_on_the_results": {"notes": ["The plasma frequency is 4.43 eV in the ab plane and 4.57 along c, with a root mean square of 4.48. On their own k-mesh, these sums have 0.26 states per eV and atom at the Fermi level.", "The resistivity times λ is 20.0 × 10⁻¹⁶ Ω m² in the ab plane and 16.1 along c, with a harmonic mean of 18.5."]}, "run_times": {"this_property": ["r²SCAN single point with band energies, 2 runs (8 atoms, 400 k-points): 16 s (bands at 87 k-points) and 21 s (bands at 161 k-points) on 4 vCPUs (AMD EPYC).", "r²SCAN single point with band energies (8 atoms, 400 k-points, bands at 320 k-points): 13 s on 16 vCPUs (AMD EPYC).", "BoltzTraP2, band interpolation and Boltzmann transport, 2 runs (8 atoms, 5 bands): 13 s (87 irreducible k-points) and 14 s (161 irreducible k-points) on 4 vCPUs (AMD EPYC).", "Together these used 7.7 vCPU-minutes."]}}